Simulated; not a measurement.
{"step": "Si–O + a free H atom → Si• + H–O", "site": "one of the stack's own Si–O bonds", "place": "0.6 Å into the amorphous SiO₂ from interface 1, orthorhombic Hf₀.₅Zr₀.₅O₂(100) under amorphous SiO₂", "stack": "orthorhombic Hf₀.₅Zr₀.₅O₂(100) on amorphous SiO₂", "series": ["the reactions of one bond (at Si159–O196, one of the stack's own Si–O bonds) in a stack of orthorhombic Hf₀.₅Zr₀.₅O₂(100) on amorphous SiO₂, by the reagent"], "model": "The clean cell has 261 atoms and is 11.3 × 11.3 Å in the plane. It repeats 13 Å of orthorhombic Hf₀.₅Zr₀.₅O₂ and 13 Å of amorphous SiO₂, with no vacuum. The periodic stack has 13 Å of orthorhombic Hf₀.₅Zr₀.₅O₂(100), at its own lattice, and 13 Å of amorphous SiO₂, with two abrupt interfaces and no hydrogen. The crystal's longest axis is normal to the interfaces, so it is polarised along them, and not across them. The glass was melted and quenched between the crystal's faces, with springs to keep the crystal whole, on the learned potential NEP89, and then annealed on the learned potential PET-MAD, while a restraint kept the layers from polarising along the normal. This one was chosen from 8 that r²SCAN relaxed, by their energies, gaps, built-in fields and odd coordinations. It was made with Hf, of which Zr then replaced half, in an ordered pattern. r²SCAN aged it by keeping whichever of 252 local disturbances lowered it, and relaxed its atoms and its period. It is one model of many possible local structures.", "method": "Plane-wave PAW DFT, with waves that fade out about a cutoff of 510 eV and end at 561, the one k-point (¼, ¼, ¼) and 0.01 eV of Gaussian smearing. A model of springs sketched routes for this step, with its possible partners and the sides from which they meet. PET-MAD and another learned potential followed those, and proposed 4 routes. The meta-GGA r²SCAN took a single point at each one's top, and relaxed the ends of each, with all atoms free in a fixed lattice.", "no_result": "No barrier could be calculated, as no route that was tried had both two stable ends and a converged band.", "each_route_in_r²SCAN": ["Its start had the H atom bonded to the stack, and not free.", "Its start had the H atom bonded to the stack, and not free and its end relaxed to the start's bonds, or most of the way.", "Its end relaxed to the start's bonds, or most of the way.", "Its start had the H atom bonded to the stack, and not free."], "what_one_route's_ends_relaxed_to_in_r²SCAN": {"start": [{"atom": "H262", "bonds_angstrom": {"Zr43": 2.249}}, {"atom": "Si159", "bonds_angstrom": {"O135": 1.599, "O138": 1.6, "O237": 1.628, "O196": 1.686}, "bond_angles_degrees": [93.3, 99.8, 105.8, 113.6, 120.1, 122.7]}, {"atom": "O196", "bonds_angstrom": {"Si159": 1.686, "Hf50": 2.075, "Zr43": 2.099}, "bond_angles_degrees": [96.6, 112.3, 147.2]}], "end": [{"atom": "H262", "bonds_angstrom": {"O196": 1.041}}, {"atom": "Si159", "bonds_angstrom": {"O135": 1.585, "O138": 1.593, "O237": 1.619, "O196": 1.758}, "bond_angles_degrees": [94.6, 96.2, 110.2, 114.0, 118.2, 121.3]}, {"atom": "O196", "bonds_angstrom": {"H262": 1.041, "Si159": 1.758, "Zr43": 2.305, "Hf50": 2.318}, "bond_angles_degrees": [90.3, 92.5, 100.5, 110.1, 117.0, 147.2]}]}, "run_times": ["r²SCAN relaxation (261 atoms): 148 s on 16 vCPUs (AMD EPYC).", "r²SCAN single point with a search for lower states in the DFT code (261 atoms): 239 s on 16 vCPUs (AMD EPYC).", "sketches of the reaction's routes from a model of springs: 5 s on 2 vCPUs (AMD EPYC).", "searches for saddles and their ends with a learned potential, and not DFT (262 atoms): 149 s on one shared H100.", "r²SCAN single point, 4 runs (262 atoms): 162 to 552 s each on 16 vCPUs (AMD EPYC 9755, Intel Xeon).", "r²SCAN relaxation of a reaction's end in the DFT code, 8 runs (262 atoms): 297 to 2,781 s each on 16 vCPUs (AMD EPYC, Intel Xeon).", "search of the reaction's routes with the learned potential PET-MAD (262 atoms): 1,010 s on 16 vCPUs (AMD EPYC)."]}